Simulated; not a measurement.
{"formula": "CsZr2Br9", "space_group": "P2/c", "property": "orbital make-up of the electronic states", "method": {"name": "r²SCAN+rVV10, with Löwdin's projections of the states", "program": "our DFT code", "known_error": "In our tests on 61 crystals, our DFT code and VASP agreed within 0.05 eV on a centre and 1 point on a share nine times in ten, but another choice of orbitals often changes a share by 10 to 60% of itself, and typically moves a centre by 0.1 eV, or by 0.3 for an early metal's d and 0.7 for a metal's p."}, "notes": ["Our DFT code projects the states on free atoms' orbitals, made orthogonal by Löwdin's method, and our own script averages over energy, so counts and shares are approximate.", "A shell's centre is the mean energy of the middle 80% of its filled states, over all its element's atoms, and its marks are the means around their 10% and 90% points. Its count includes its share of the bonds, so a formally empty shell has one too.", "Energies are from the valence-band top, and states are counted down to −17 eV. A shell may have gaps between its marks, so its centre is a mean and needn't be a level. Weight in a distant band can pull a mark far out, and the centre too.", "The shares of the highest filled and the lowest empty state are means over any states that are degenerate with them. Those within 0.3 eV can differ, since a flatter band nearby can outweigh that state.", "The rest of the states lies in shells that aren't named, such as most elements' outer s, or in no orbital, as between the atoms. Most metals' empty p shells aren't projected on, so their neighbours' counts and shares take in part of that weight.", "The empty d shell of Cs isn't projected on, so the other atoms' shares take in part of that weight.", "These states are calculated without spin–orbit coupling, which would split Br 4p and Cs 5p.", "The remaining notes are on the crystal's structure and ground state.", "The gap of a halide in r²SCAN+rVV10 is typically 25 to 35% too narrow, by our tests."], "values": {"filled_shells": {"Cs 5p": {"electrons_per_atom": 6.0, "centre_eV": -6.6, "lower_mark_eV": -6.6, "upper_mark_eV": -6.6}, "Zr 4d": {"electrons_per_atom": 2.5, "centre_eV": null, "lower_mark_eV": null, "upper_mark_eV": -1.2}, "Br 4p": {"electrons_per_atom": 5.3, "centre_eV": -1.46, "lower_mark_eV": -2.9, "upper_mark_eV": -0.3}}, "shares_within_0.3_eV_of_the_valence_band_top_percent": {"Br 4p": 98, "Zr 4d": 1, "the rest": 1}, "shares_within_0.3_eV_of_the_conduction_band_bottom_percent": {"Zr 4d": 74, "Br 4p": 22, "the rest": 4}, "shares_of_the_highest_filled_state_percent": {"Br 4p": 100}, "shares_of_the_lowest_empty_state_percent": {"Zr 4d": 74, "Br 4p": 22, "the rest": 4}}, "structure": {"cell": {"a": 9.958, "b": 6.674, "c": 13.033, "beta": 112.6}, "sites": [["Cs", "2e", 0, 0.0903, 0.25], ["Zr", "4g", 0.3236, 0.2487, 0.6298], ["Br", "2f", 0.5, 0.4478, 0.25], ["Br", "4g", 0.1039, 0.4036, 0.6528], ["Br", "4g", 0.2026, 0.0836, 0.0527], ["Br", "4g", 0.2969, 0.4091, 0.4489], ["Br", "4g", 0.4097, 0.0906, 0.8437]], "relaxed_in": "r²SCAN+rVV10", "starting_structure": "a guess, made by putting other elements into another crystal's structure, and relaxing or resizing it with learned potentials"}, "ground_state": {"method": "r²SCAN+rVV10", "program": "our DFT code", "energy_above_hull_meV_per_atom": 1, "magnetic_order": "none"}, "notes_on_the_results": {"notes": ["Part of Zr 4d lies far down, among the s bands, which pull its lower mark down to −9.5 eV, and can pull its centre too, which comes out at −2.54 eV, so neither is given as a value.", "The highest energy at which Cs 5p holds most of the states is −6.54 eV, and the next band begins 3.05 eV above that."]}, "run_times": {"this_property": ["Our DFT code, r²SCAN+rVV10 single point with density of states (24 atoms, 36 k-points, 270-point k-mesh for the density of states): 1.7 min on 16 vCPUs (Intel Xeon)."]}}